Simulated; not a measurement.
{"formula": "Ba2Pd4Si3", "space_group": "Cmce", "property": "plasma frequency and Fermi velocity", "method": {"name": "r²SCAN", "program": "The DFT code and BoltzTraP2 26.3.1", "known_error": "In our tests on 28 metals, its plasma frequencies missed the measured ones by 13% in the median and were mostly too high, most of all in the magnets Fe and FeSn, at 1.7 and 2.6 times the measured."}, "notes": ["BoltzTraP2 interpolated the bands from 1785 irreducible k-points. The sums over the Fermi surface are at 300 K, without spin–orbit coupling. The plasma frequency is Drude's, unscreened. All electrons are taken to have one mean free path λ, which isn't calculated. Correlations that make electrons heavier are left out."], "caution": "The crystal's structure or ground state is in some doubt; see the notes after the results.", "structure": {"cell": {"a": 5.552, "b": 16.995, "c": 7.687}, "sites": [["Ba", "8f", 0, 0.1057, 0.3962], ["Pd", "8e", 0.25, 0.4286, 0.25], ["Pd", "8f", 0, 0.2145, 0.0203], ["Si", "4a", 0, 0, 0], ["Si", "8e", 0.25, 0.2824, 0.25]], "relaxed_in": "r²SCAN", "starting_structure": "a guess, made by putting other elements into a known structure and scaling its cell"}, "values": {"plasma_frequency_eV": 2.96, "rms_fermi_velocity_1e5_m_per_s": 3.95, "resistivity_times_mean_free_path_1e-16_ohm_m2": 24.4, "lowest_plasma_frequency_eV": 1.88, "highest_plasma_frequency_eV": 3.63, "resistivity_times_mean_free_path_along_best_axis_1e-16_ohm_m2": 16.9, "resistivity_times_mean_free_path_along_worst_axis_1e-16_ohm_m2": 52.6}, "ground_state": {"method": "r²SCAN", "program": "dft", "energy_above_hull_meV_per_atom": 213, "magnetic_order": "none"}, "notes_on_the_results": {"notes": ["The plasma frequency is 3.63 eV along c, 3.11 along a and 1.88 along b, with a root mean square of 2.96. On their own k-mesh, these sums have 0.43 states per eV and atom at the Fermi level.", "The resistivity times λ is 16.9 × 10⁻¹⁶ Ω m² along c, 22.4 along a and 52.6 along b, with a harmonic mean of 24.4.", "The remaining notes are on the crystal's structure and ground state.", "The crystal's relaxation moved far from the starting structure."]}, "run_times": {"this_property": ["r²SCAN single point with band energies, 11 runs (18 atoms, 144 k-points): from 16 s (bands at 45 k-points) to 62 s (bands at 595 k-points) on 16 vCPUs, summing to 7.0 min.", "BoltzTraP2, band interpolation and Boltzmann transport, 5 runs (18 atoms, 8 bands): from 4 s (45 irreducible k-points) to 24 s (1,785 irreducible k-points) on 4 vCPUs (AMD EPYC), summing to 43 s.", "Together these used 1.9 vCPU-hours."]}}